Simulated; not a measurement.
{"formula": "NbIrSe4", "space_group": "Pmn2_1", "property": "Bader charges", "method": {"name": "r²SCAN+rVV10, with Bader's analysis of the density", "program": "our DFT code", "known_error": "In our tests on over 100 crystals, our DFT code's and VASP's mean charges of an element differed by 0.01 e in the median, and by about 0.3 e at most, in perchlorates, where our DFT code's match a calculation with all the electrons."}, "notes": ["Sites are numbered by element in the order of the structure's list, and are given only where an element's atoms differ by 0.05 e or more.", "A Bader charge is not an oxidation state: in a salt it's usually smaller, and in an alloy it also counts how the atoms share the space.", "Our own script averages the atoms' charges, and gives any maximum of the density on a bond between two like atoms of a non-metal or metalloid to those atoms.", "The values leave out spin–orbit coupling.", "The remaining notes are on the crystal's structure and ground state.", "The ground state's band edges weren't searched for again with spin–orbit coupling, so its gap with that may be too wide. The ground state's two gaps alone don't show whether spin–orbit coupling has inverted the bands."], "caution": "The crystal's structure or ground state is in some doubt; see the notes after the results.", "structure": {"cell": {"a": 3.604, "b": 11.713, "c": 12.421}, "sites": [["Ir", "2a", 0, 0.0339, 0], ["Ir", "2a", 0, 0.2488, 0.4941], ["Nb", "2a", 0, 0.551, 1.003], ["Nb", "2a", 0, 0.7647, 0.4936], ["Se", "2a", 0, 0.0619, 0.3939], ["Se", "2a", 0, 0.1824, 0.8548], ["Se", "2a", 0, 0.3468, 0.1094], ["Se", "2a", 0, 0.3952, 0.6417], ["Se", "2a", 0, 0.5607, 0.3888], ["Se", "2a", 0, 0.6966, 0.8603], ["Se", "2a", 0, 0.8472, 0.0996], ["Se", "2a", 0, 0.9131, 0.634]], "relaxed_in": "r²SCAN+rVV10", "starting_structure": "a guess, made by putting other elements into another crystal's structure, and relaxing or resizing it with learned potentials"}, "values": {"mean_charges_e": {"Ir": 0.08, "Nb": 1.72, "Se": -0.45}, "charges_of_unlike_sites_e": {"Se1": -0.12, "Se2": -0.55, "Se3": -0.79, "Se4": -0.54, "Se5": -0.8, "Se6": -0.33, "Se7": -0.12, "Se8": -0.35}, "mean_basin_volumes_Å3": {"Ir": 16.7, "Nb": 12.7, "Se": 25.4}}, "ground_state": {"method": "r²SCAN+rVV10", "program": "our DFT code", "energy_above_hull_meV_per_atom": 0, "magnetic_order": "none"}, "notes_on_the_results": {"notes": ["The remaining notes are on the crystal's structure and ground state.", "In r²SCAN+rVV10, a gap as narrow as this crystal's is often half the real one, or less."]}, "run_times": {"this_property": ["Our DFT code, r²SCAN+rVV10 single point with Bader charges (24 atoms, 90 k-points): 52 s on 16 vCPUs (AMD EPYC)."]}}